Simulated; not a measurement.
{"material": "R-3m PdCoO₂(0001) on Pnma SrCO₃(100)", "family": "metals on semiconductors and insulators", "design": {"substrate": "SrCO3", "film": "PdCoO2", "fit": 1}, "method": "One abrupt interface between two stoichiometric slabs in vacuum, at 0 K, with the film strained to the substrate. Indices are on the axes of each space group's standard setting. Each crystal was relaxed beforehand in r²SCAN+rVV10 in VASP. The learned potential PET-MAD ranked its faces and endings, and with D3 chose the arrangement, and but for magnetic metals and some other magnets set the film's thinning and inner displacements and each slab's far face, which DFT holds as they are. r²SCAN+rVV10 in our DFT code (PAW, 480 eV, dipole correction) relaxed up to 6 Å on each side of the interface, and the same atoms of each slab alone, for up to three pairs of endings. The values are those of the pair with the highest work of separation less the cost of its two cuts, which is the potential's less what the bare slabs gain in DFT. Band edges are those of the unstrained bulk crystals in HSE06, plus any spin–orbit shift from r²SCAN in VASP, lined up by the atoms' potentials in each slab's middle, and followed to the interface along any field there.", "check_against_measurements": {"summary": "The barriers were compared with published measurements on 249 pairs, whatever face was measured and with a pair's two barriers related by its measured gap, and were 0.45 eV off for electrons and 0.53 for holes (root mean square), with the largest misses on wide gaps. Their differences between two substrates under one metal beat predicting none, though for electrons only narrowly without the gaps of over 5 eV, but those between two metals on one substrate didn't: they were 0.44 eV off against 0.38, though 70% of those measured at 0.2 eV or more had the right sign. The works were compared with those of 62 pairs, mostly from liquid drops on ceramics or glass and then raised by 28% (the median by which the solid metals' calculated surface energies exceed their liquids' measured surface tensions), and were 0.76 J/m² too high on average, most of all on nitrides, SiC and diamond, and their differences were worse than predicting none (1.04 against 0.54 J/m²). The dipole is unchecked. Where two metals' barriers were calculated to differ by 0.65 eV or more, the measured difference was typically a third of that, so a ranking of metals is the calculation's, and may not hold in real contacts. The 25 electron barriers that were calculated at 0.6 eV or less, with 1.5 eV or more for holes, were 0.5 eV too low on average. About a fifth of the library was added after this comparison: most of its magnets, ordered alloys and semimetals, every crystal of over 24 atoms, and those with Pr, Nd or a noble gas. Eleven electron barriers with those metals, seven of them Cr's, were then 0.77 eV off, or 0.43 without Cr on BN, which was 2.2 eV too low. Three more were stopped unfinished.", "properties": {"electron barrier": {"bar": "missed, with an error in a change of substrate of 0.63 eV, against a bar of 0.40 and 1.31 for predicting no change", "least_change_taken_as_resolved": "0.65 eV"}, "hole barrier": {"bar": "missed, with an error in a change of substrate of 0.80 eV, against a bar of 0.40 and 1.71 for predicting no change", "least_change_taken_as_resolved": "0.8 eV"}}, "failed": {"a barrier's change between two metals on one substrate": "an error of 0.44 eV, against a bar of 0.40 and 0.38 for predicting no change", "work of separation": "an error in a change of 1.04 J/m², against a bar of 0.45 and 0.54 for predicting no change"}}, "known_limit": "Against measurements of liquid metals on crystals with a gap, this method's works of separation did worse than predicting no change. They are those of ideal, clean faces, and can be many times the measured ones, above all on diamond, SiC and nitrides.", "warnings": ["Nothing tests how far the two crystals would react in time, or whether this interface could be grown. Other faces, endings or oxygen contents can give very different values."], "substrate": {"formula": "SrCO3", "space_group": "Pnma", "lattice_lengths_A": [5.914, 5.107, 8.407], "face": "(100)", "cells_in_the_ending": 1, "outer_planes_before_relaxing": "CO₃, Sr₂ at 1.0 Å, CO₃ at 1.9 Å, CO₃ at 3.0 Å", "on_the_relaxed_bare_face": "each element's outermost atom lies at a depth of 0.0 Å for C, 0.0 Å for O and 0.8 Å for Sr", "hse06_gap_eV": 6.4, "r2scan_rvv10_gap_without_spin_orbit_coupling_eV": 5.05, "spin_orbit_coupling_included": true, "bare_ionisation_energy_eV": 7.28, "bare_electron_affinity_eV": 0.88}, "film": {"formula": "PdCoO2", "space_group": "R-3m", "lattice_lengths_A": [2.817, 2.817, 17.74], "face": "(0001)", "cells_in_the_ending": 1, "outer_planes_before_relaxing": "Pd, O at 2.0 Å, Co at 3.0 Å", "on_the_relaxed_bare_face": "each element's outermost atom lies at a depth of 0.0 Å for Pd, 2.0 Å for O and 3.0 Å for Co", "note": "The lattice lengths are the unstrained crystal's, and the bare levels the strained film's.", "bare_work_function_eV": 4.39}, "fit": "6 cells of PdCoO₂(0001) on 1 of SrCO₃(100), with [10-10] along [010], in 42.9 Å² and 118 atoms; the film is strained by +4.7% and −0.5% in the plane and −0.6% along its normal", "values": {"electron_barrier_eV": 2.75, "hole_barrier_eV": 3.65, "work_of_separation_J_per_m2": 1.23, "shortest_distance_across_A": 2.15, "interface_dipole_eV": 0.76}, "standard_errors": {}, "definitions": {"electron_barrier_eV": "The substrate's conduction edge less the Fermi level.", "hole_barrier_eV": "The Fermi level less the substrate's valence edge.", "work_of_separation_J_per_m2": "The energy to part the interface into two relaxed slabs, with the film still strained.", "shortest_distance_across_A": "The shortest distance between an atom of the substrate and one of the film.", "interface_dipole_eV": "How far joining raises the film's levels against the substrate's, from where a common vacuum level puts them."}, "search": ["the learned potential PET-MAD, with D3's dispersion, relaxed 32 placings of 2 pairs of endings, and has a work of separation of 1.23 J/m² for this one", "SrCO₃ ends, before relaxing and in one cell of its face, in CO₃, Sr₂ at 1.0 Å, CO₃ at 1.9 Å, CO₃ at 3.0 Å", "PdCoO₂ ends, before relaxing and in one cell of its face, in Pd, O at 2.0 Å, Co at 3.0 Å"], "other_endings": ["in the same DFT with PdCoO₂ ending in O, Co at 1.0 Å, O at 1.9 Å, which ranks 0.69 J/m² behind: electron barrier 5.65 eV, hole barrier 0.75 eV, dipole +1.36 eV and work of separation 0.56 J/m², with a bare work function of 7.89 eV for PdCoO₂ and O–C nearest across (its joined cell's furthest atom, of O, moved 0.40 Å; less sure, for a field in a slab)"], "bonding": "shortest distance across 2.15 Å (Pd–O, the film's atom first); contacts within 1.17 times their covalent radii and 0.7 Å of both atoms' shortest: Pd–O 7.0 per nm² at 2.15–2.16 Å, Pd–Sr 7.0 per nm² at 3.14–3.31 Å", "structure": {"cell_A": [[5.107, 0.0, 0.0], [0.0, 8.407, 0.0], [0.0, 0.0, 44.8]], "symbols": "C O O O Sr Sr O O O C C O O O Sr Sr O O O C C O O O Sr Sr O O O C C O O O Sr Sr O O O C C O O O Sr Sr O O O C C O O O Sr Sr O O O C C O O O Sr Sr O O O C O Co O Pd O Co O Pd O Co O Pd O Co O Pd O Co O Pd O Co O Pd O Co O Pd O Co O Pd O Co O Pd O Co O Pd O Co O Pd O Co O Pd", "substrate_atoms": 70, "positions_from_the_learned_potential_A": [[1.28, 2.13, 6.8], [0.17, 2.79, 6.84], [2.39, 2.79, 6.86], [1.28, 0.85, 6.79], [1.28, 4.83, 7.81], [3.83, 0.88, 7.64], [3.83, 5.0, 8.59], [4.94, 6.92, 8.51], [2.72, 6.92, 8.51], [3.83, 6.29, 8.56], [1.28, 2.18, 9.73], [0.16, 1.54, 9.71], [2.39, 1.54, 9.72], [1.28, 3.46, 9.83], [1.28, 7.73, 10.55], [3.83, 3.51, 10.7], [3.83, 7.68, 11.49], [4.94, 5.75, 11.57], [2.72, 5.75, 11.56], [3.83, 6.4, 11.56], [1.28, 2.03, 12.64], [0.16, 2.68, 12.64], [2.4, 2.68, 12.64], [1.28, 0.74, 12.71], [1.28, 4.91, 13.56], [3.83, 0.7, 13.64], [3.83, 4.94, 14.49], [4.95, 6.88, 14.55], [2.71, 6.88, 14.55], [3.83, 6.23, 14.55], [1.28, 2.18, 15.6], [0.16, 1.53, 15.6], [2.4, 1.53, 15.6], [1.28, 3.46, 15.66], [1.28, 7.7, 16.51], [3.83, 3.5, 16.59], [3.83, 7.67, 17.45], [4.95, 5.73, 17.51], [2.71, 5.73, 17.51], [3.83, 6.38, 17.51], [1.28, 2.03, 18.56], [0.16, 2.68, 18.56], [2.4, 2.68, 18.56], [1.28, 0.74, 18.62], [1.28, 4.91, 19.47], [3.83, 0.7, 19.55], [3.83, 4.94, 20.4], [4.95, 6.88, 20.46], [2.71, 6.88, 20.46], [3.83, 6.23, 20.46], [1.28, 2.18, 21.56], [0.16, 1.53, 21.57], [2.39, 1.53, 21.57], [1.28, 3.46, 21.63], [1.28, 7.71, 22.39], [3.83, 3.5, 22.46], [3.84, 7.66, 23.36], [4.93, 5.72, 23.4], [2.7, 5.74, 23.41], [3.82, 6.38, 23.41], [1.3, 2.02, 24.55], [0.18, 2.67, 24.54], [2.41, 2.67, 24.54], [1.29, 0.74, 24.62], [1.25, 4.87, 25.29], [3.87, 0.73, 25.38], [3.62, 4.94, 26.25], [4.98, 6.72, 26.28], [2.76, 7.01, 26.25], [3.78, 6.22, 26.29], [2.04, 3.37, 38.01], [2.9, 1.97, 37.16], [3.77, 0.57, 36.2], [3.76, 0.57, 34.23], [3.75, 0.56, 32.23], [2.07, 3.37, 31.29], [2.94, 1.97, 30.39], [2.92, 1.96, 28.29], [2.04, 6.18, 38.01], [2.9, 4.77, 37.16], [3.77, 3.37, 36.2], [3.76, 3.37, 34.23], [3.76, 3.38, 32.23], [2.07, 6.17, 31.28], [2.93, 4.75, 30.35], [3.07, 4.72, 28.35], [4.59, 4.77, 38.01], [0.34, 3.37, 37.16], [1.22, 1.97, 36.2], [1.21, 1.97, 34.23], [1.2, 1.97, 32.24], [4.63, 4.77, 31.28], [0.39, 3.36, 30.38], [0.44, 3.35, 28.29], [2.04, 0.57, 38.01], [2.9, 7.58, 37.16], [3.77, 6.17, 36.2], [3.76, 6.17, 34.23], [3.75, 6.17, 32.22], [2.07, 0.57, 31.3], [2.93, 7.6, 30.36], [2.83, 7.53, 28.37], [4.59, 7.58, 38.01], [0.34, 6.17, 37.16], [1.22, 4.77, 36.2], [1.21, 4.77, 34.23], [1.2, 4.78, 32.22], [4.62, 7.58, 31.29], [0.4, 6.17, 30.36], [0.33, 6.28, 28.38], [4.59, 1.97, 38.01], [0.34, 0.57, 37.16], [1.22, 7.58, 36.2], [1.21, 7.57, 34.23], [1.2, 7.57, 32.22], [4.62, 1.97, 31.3], [0.38, 0.58, 30.39], [0.39, 0.63, 28.31]], "relaxed_positions_A": [[1.28, 2.13, 6.8], [0.17, 2.79, 6.84], [2.39, 2.79, 6.86], [1.28, 0.85, 6.79], [1.28, 4.83, 7.81], [3.83, 0.88, 7.64], [3.83, 5.0, 8.59], [4.94, 6.92, 8.51], [2.72, 6.92, 8.51], [3.83, 6.29, 8.56], [1.28, 2.18, 9.73], [0.16, 1.54, 9.71], [2.39, 1.54, 9.72], [1.28, 3.46, 9.83], [1.28, 7.73, 10.55], [3.83, 3.51, 10.7], [3.83, 7.68, 11.49], [4.94, 5.75, 11.57], [2.72, 5.75, 11.56], [3.83, 6.4, 11.56], [1.28, 2.03, 12.64], [0.16, 2.68, 12.64], [2.4, 2.68, 12.64], [1.28, 0.74, 12.71], [1.28, 4.91, 13.56], [3.83, 0.7, 13.64], [3.83, 4.94, 14.49], [4.95, 6.88, 14.55], [2.71, 6.88, 14.55], [3.83, 6.23, 14.55], [1.28, 2.18, 15.6], [0.16, 1.53, 15.6], [2.4, 1.53, 15.6], [1.28, 3.46, 15.66], [1.28, 7.7, 16.51], [3.83, 3.5, 16.59], [3.83, 7.67, 17.45], [4.95, 5.73, 17.51], [2.71, 5.73, 17.51], [3.83, 6.38, 17.51], [1.28, 2.03, 18.56], [0.16, 2.68, 18.56], [2.4, 2.68, 18.56], [1.28, 0.74, 18.62], [1.28, 4.91, 19.47], [3.83, 0.7, 19.55], [3.83, 4.94, 20.4], [4.95, 6.88, 20.46], [2.71, 6.88, 20.46], [3.83, 6.23, 20.46], [1.27, 2.16, 21.52], [0.16, 1.52, 21.52], [2.39, 1.51, 21.52], [1.28, 3.45, 21.57], [1.27, 7.69, 22.45], [3.83, 3.49, 22.49], [3.83, 7.65, 23.37], [4.93, 5.7, 23.41], [2.7, 5.73, 23.42], [3.82, 6.37, 23.42], [1.3, 2.01, 24.47], [0.18, 2.66, 24.45], [2.41, 2.65, 24.46], [1.29, 0.73, 24.57], [1.23, 4.82, 25.37], [3.87, 0.76, 25.47], [3.6, 4.93, 26.24], [4.98, 6.71, 26.29], [2.75, 7.02, 26.25], [3.77, 6.22, 26.32], [2.05, 3.4, 38.0], [2.91, 2.0, 37.15], [3.78, 0.6, 36.19], [3.77, 0.59, 34.22], [3.76, 0.58, 32.23], [2.08, 3.39, 31.3], [2.96, 1.99, 30.38], [2.98, 1.99, 28.22], [2.05, 6.2, 38.0], [2.91, 4.8, 37.15], [3.78, 3.4, 36.19], [3.77, 3.4, 34.22], [3.77, 3.4, 32.23], [2.08, 6.2, 31.27], [2.95, 4.77, 30.32], [3.13, 4.73, 28.33], [4.6, 4.8, 38.0], [0.35, 3.4, 37.15], [1.23, 2.0, 36.19], [1.22, 1.99, 34.22], [1.22, 2.0, 32.24], [4.64, 4.79, 31.28], [0.4, 3.39, 30.37], [0.54, 3.37, 28.26], [2.05, 0.6, 38.0], [2.91, 7.6, 37.15], [3.78, 6.2, 36.19], [3.77, 6.2, 34.22], [3.75, 6.2, 32.21], [2.08, 0.6, 31.3], [2.94, 7.62, 30.33], [2.82, 7.53, 28.35], [4.6, 7.6, 38.0], [0.35, 6.2, 37.15], [1.23, 4.8, 36.19], [1.22, 4.8, 34.22], [1.21, 4.81, 32.22], [4.63, 7.6, 31.28], [0.4, 6.2, 30.33], [0.31, 6.35, 28.36], [4.6, 2.0, 38.0], [0.35, 0.6, 37.15], [1.23, 7.6, 36.19], [1.22, 7.6, 34.22], [1.21, 7.59, 32.22], [4.63, 1.99, 31.31], [0.39, 0.6, 30.38], [0.44, 0.71, 28.29]], "largest_force_eV_per_A": 0.04}, "run_times": ["structure search with the learned potential PET-MAD and D3 (118 atoms): 312 s on 16 vCPUs (Intel Xeon).", "r²SCAN+rVV10 potentials and edges of a bulk crystal in our DFT code (20 atoms): 7 s on 16 vCPUs (AMD EPYC).", "HSE06 band edges of a bulk crystal in our DFT code (20 atoms): 9 s on 16 vCPUs (AMD EPYC).", "r²SCAN+rVV10 relaxation of a slab in our DFT code, 5 runs (48 to 118 atoms): 37 to 1,349 s each on 16 vCPUs (AMD EPYC, Intel Xeon).", "r²SCAN+rVV10 single point of a slab in our DFT code, 5 runs (48 to 118 atoms): 50 to 484 s each on 16 vCPUs (Intel Xeon)."]}